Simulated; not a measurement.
{"material": "I4₁md NbP(001) on Pa-3 FeS₂(100)", "family": "metals on semiconductors and insulators", "design": {"substrate": "FeS2", "film": "NbP", "fit": 1}, "method": "One abrupt interface between two stoichiometric slabs in vacuum, at 0 K, with the film strained to the substrate. The bulk runs that line the slabs up are on that build too, but HSE06's edges are from an earlier one, and keep the places that they have there against the middle of r²SCAN+rVV10's gap. Indices are on the axes of each space group's standard setting. Each crystal was relaxed beforehand in r²SCAN+rVV10 in VASP. The learned potential PET-MAD ranked its faces and endings, and with D3 chose the arrangement, and but for magnetic metals and some other magnets set the film's thinning and inner displacements and each slab's far face, which DFT holds as they are. On earlier builds of our DFT code (PAW, 480 eV, dipole correction), r²SCAN+rVV10 first relaxed up to 6 Å on each side of the interface, and the same atoms of each slab alone, for up to three pairs of endings. The reported pair is the one that then had the highest work of separation less the cost of its two cuts, which is the potential's less what the bare slabs gain in DFT. The (001) of NbP is cut with its metal outermost. Wherever its bare slab's outer plane isn't yet wholly of P, the method starts that slab again with its outer bilayer slid and turned over, so that each Nb lies over an atom of P in the next bilayer, and each P over one of Nb. The film is then joined to the substrate again. PET-MAD, with D3, tries 48 placings of the two relaxed slabs as rigid bodies, and r²SCAN+rVV10 relaxes the best. That cell ends 0.71 J/m² above the first, so the first is reported. In the reported joined cell, NbP's outer plane is still wholly of Nb. The other bare slab is the search's own, and may not be its lowest. Band edges are those of the unstrained bulk crystals in HSE06, plus any spin–orbit shift, lined up by the atoms' potentials in each slab's middle, and followed to the interface along any field there.", "check_against_measurements": {"summary": "The barriers were compared with published measurements on 249 pairs, whatever face was measured and with a pair's two barriers related by its measured gap, and were 0.45 eV off for electrons and 0.53 for holes (root mean square), with the largest misses on wide gaps. Their differences between two substrates under one metal beat predicting none, though for electrons only narrowly without the gaps of over 5 eV, but those between two metals on one substrate didn't: they were 0.44 eV off against 0.38, though 70% of those measured at 0.2 eV or more had the right sign. The works were compared with those of 62 pairs, mostly from liquid drops on ceramics or glass and then raised by 28% (the median by which the solid metals' calculated surface energies exceed their liquids' measured surface tensions), and were 0.76 J/m² too high on average, most of all on nitrides, SiC and diamond, and their differences were worse than predicting none (1.04 against 0.54 J/m²). The dipole is unchecked. Where two metals' barriers were calculated to differ by 0.65 eV or more, the measured difference was typically a third of that, so a ranking of metals is the calculation's, and may not hold in real contacts. The 25 electron barriers that were calculated at 0.6 eV or less, with 1.5 eV or more for holes, were 0.5 eV too low on average. About a fifth of the library was added after this comparison: most of its magnets, ordered alloys and semimetals, every crystal of over 24 atoms, and those with Pr, Nd or a noble gas. Eleven electron barriers with those metals, seven of them Cr's, were then 0.77 eV off, or 0.43 without Cr on BN, which was 2.2 eV too low. Three more were stopped unfinished.", "properties": {"electron barrier": {"bar": "missed, with an error in a change of substrate of 0.63 eV, against a bar of 0.40 and 1.31 for predicting no change", "least_change_taken_as_resolved": "0.65 eV"}, "hole barrier": {"bar": "missed, with an error in a change of substrate of 0.80 eV, against a bar of 0.40 and 1.71 for predicting no change", "least_change_taken_as_resolved": "0.8 eV"}}, "failed": {"a barrier's change between two metals on one substrate": "an error of 0.44 eV, against a bar of 0.40 and 0.38 for predicting no change", "work of separation": "an error in a change of 1.04 J/m², against a bar of 0.45 and 0.54 for predicting no change"}}, "known_limit": "Against measurements of liquid metals on crystals with a gap, this method's works of separation did worse than predicting no change. They are those of ideal, clean faces, and can be many times the measured ones, above all on diamond, SiC and nitrides.", "warnings": ["Nothing tests how far the two crystals would react in time, or whether this interface could be grown. Other faces, endings or oxygen contents can give very different values."], "caution": "Some of these results are doubtful; see the notes after them.", "substrate": {"formula": "FeS2", "space_group": "Pa-3", "lattice_lengths_A": [5.389, 5.389, 5.389], "face": "(100)", "cells_in_the_ending": 1, "outer_planes_before_relaxing": "S₂, Fe₂ at 0.6 Å, S₂ at 1.2 Å, S₂ at 2.7 Å", "on_the_relaxed_bare_face": "each element's outermost atom lies at a depth of 0.0 Å for S and 0.7 Å for Fe", "hse06_gap_eV": 2.24, "r2scan_rvv10_gap_without_spin_orbit_coupling_eV": 0.92, "spin_orbit_coupling_included": false, "bare_ionisation_energy_eV": 6.44, "bare_electron_affinity_eV": 4.21}, "film": {"formula": "NbP", "space_group": "I4_1md", "lattice_lengths_A": [3.334, 3.334, 11.399], "face": "(001)", "cells_in_the_ending": 1, "outer_planes_before_relaxing": "Nb, P at 0.9 Å, Nb at 2.8 Å", "on_the_relaxed_bare_face": "each element's outermost atom lies at a depth of 0.0 Å for P and 0.8 Å for Nb", "note": "The lattice lengths are the unstrained crystal's, and the bare levels the strained film's.", "bare_work_function_eV": 4.59}, "fit": "5 cells of NbP(001) on 2 of FeS₂(100), with [120] along [011], in 58.1 Å² and 158 atoms; the film is strained by +2.2% and +2.2% in the plane and −2.0% along its normal", "values": {"electron_barrier_eV": 0.41, "hole_barrier_eV": 1.83, "work_of_separation_J_per_m2": 1.65, "shortest_distance_across_A": 2.35, "interface_dipole_eV": -0.02}, "standard_errors": {}, "definitions": {"electron_barrier_eV": "The substrate's conduction edge less the Fermi level.", "hole_barrier_eV": "The Fermi level less the substrate's valence edge.", "work_of_separation_J_per_m2": "The energy to part the interface into two relaxed slabs, with the film still strained.", "shortest_distance_across_A": "The shortest distance between an atom of the substrate and one of the film.", "interface_dipole_eV": "How far joining raises the film's levels against the substrate's, from where a common vacuum level puts them."}, "search": ["the learned potential PET-MAD, with D3's dispersion, relaxed 32 placings, and has a work of separation of 3.12 J/m² for this one, against its own bare slabs", "FeS₂ ends, before relaxing and in one cell of its face, in S₂, Fe₂ at 0.6 Å, S₂ at 1.2 Å, S₂ at 2.7 Å", "NbP ends, before relaxing and in one cell of its face, in Nb, P at 0.9 Å, Nb at 2.8 Å"], "other_endings": [], "bonding": "shortest distance across 2.35 Å (Nb–S, the film's atom first); contacts within 1.17 times their covalent radii and 0.7 Å of both atoms' shortest: Nb–S 13.8 per nm² at 2.35–2.77 Å, Nb–Fe 6.9 per nm² at 2.55–3.01 Å", "structure": {"cell_A": [[5.389, 5.389, 0.0], [-5.389, 5.389, 0.0], [0.0, 0.0, 50.4]], "symbols": "S S Fe Fe S S S S Fe Fe S S S S Fe Fe S S S S Fe Fe S S S S Fe Fe S S S S Fe Fe S S S S Fe Fe S S S S Fe Fe S S S S Fe Fe S S S S Fe Fe S S S S Fe Fe S S S S Fe Fe S S S S Fe Fe S S S S Fe Fe S S S S Fe Fe S S S S Fe Fe S S S S Fe Fe S S S S Fe Fe S S P Nb P Nb P Nb P Nb P Nb P Nb P Nb P Nb P Nb P Nb P Nb P Nb P Nb P Nb P Nb P Nb P Nb P Nb P Nb P Nb P Nb P Nb P Nb P Nb P Nb", "substrate_atoms": 108, "positions_from_the_learned_potential_A": [[3.34, 4.75, 6.92], [-0.65, 7.45, 6.92], [-0.05, 0.07, 7.64], [2.74, 2.76, 7.64], [-3.33, 6.05, 8.06], [0.63, 3.36, 8.06], [3.32, 3.32, 9.59], [-0.62, 6.02, 9.59], [-0.01, 2.69, 10.2], [-2.68, 5.38, 10.21], [-3.32, 7.45, 10.82], [0.63, 4.76, 10.82], [3.31, 4.77, 12.26], [-0.62, 7.46, 12.26], [0.0, 0.0, 12.88], [2.69, 2.69, 12.88], [-3.31, 6.01, 13.5], [0.62, 3.31, 13.5], [-2.08, 8.7, 14.96], [-0.62, 6.01, 14.96], [0.0, 2.69, 15.58], [-2.69, 5.39, 15.58], [2.08, 2.08, 16.2], [0.62, 4.77, 16.2], [3.31, 4.77, 17.65], [-0.62, 7.46, 17.65], [0.0, 0.0, 18.27], [2.69, 2.69, 18.27], [-3.31, 6.01, 18.89], [0.62, 3.31, 18.89], [-2.08, 8.7, 20.35], [-0.62, 6.01, 20.35], [0.0, 2.69, 20.97], [-2.69, 5.39, 20.97], [2.08, 2.08, 21.59], [0.62, 4.77, 21.59], [3.31, 4.77, 23.04], [-0.62, 7.46, 23.04], [0.0, 0.0, 23.66], [2.69, 2.69, 23.66], [-3.31, 6.01, 24.28], [0.62, 3.31, 24.28], [3.31, 3.32, 25.73], [-0.62, 6.01, 25.73], [-0.0, 2.69, 26.37], [-2.69, 5.39, 26.36], [2.08, 2.09, 26.98], [0.62, 4.76, 26.97], [3.36, 4.74, 28.46], [-0.66, 7.42, 28.43], [-0.04, 0.04, 29.02], [-2.63, 8.1, 28.97], [-3.51, 6.22, 29.61], [0.8, 3.48, 29.71], [-2.05, 4.75, 6.92], [-0.65, 2.06, 6.92], [-0.05, 5.45, 7.64], [-2.64, 2.76, 7.64], [2.06, 6.05, 8.06], [0.63, 8.75, 8.06], [-2.07, 3.32, 9.59], [-0.62, 0.63, 9.59], [-0.01, 8.08, 10.2], [2.7, 5.38, 10.21], [2.07, 7.45, 10.82], [0.63, 10.15, 10.82], [-2.08, 4.77, 12.26], [-0.62, 2.08, 12.26], [0.0, 5.39, 12.88], [2.69, 8.08, 12.88], [2.08, 6.01, 13.5], [0.62, 8.7, 13.5], [-2.08, 3.31, 14.96], [4.77, 6.01, 14.96], [0.0, 8.08, 15.58], [2.69, 5.39, 15.58], [2.08, 7.46, 16.2], [0.62, 10.16, 16.2], [-2.08, 4.77, 17.65], [-0.62, 2.08, 17.65], [0.0, 5.39, 18.27], [2.69, 8.08, 18.27], [2.08, 6.01, 18.89], [0.62, 8.7, 18.89], [-2.08, 3.31, 20.35], [4.77, 6.01, 20.35], [0.0, 8.08, 20.97], [2.69, 5.39, 20.97], [2.08, 7.46, 21.59], [0.62, 10.16, 21.59], [-2.08, 4.77, 23.04], [-0.62, 2.08, 23.04], [0.0, 5.39, 23.66], [2.69, 8.08, 23.66], [2.08, 6.01, 24.28], [0.62, 8.7, 24.28], [-2.08, 3.32, 25.72], [4.76, 6.01, 25.73], [-0.0, 8.08, 26.34], [2.69, 5.39, 26.35], [2.06, 7.46, 26.93], [-4.78, 4.78, 26.95], [-2.01, 4.71, 28.43], [-0.74, 2.02, 28.4], [-0.03, 5.41, 28.99], [-2.71, 2.71, 28.96], [1.94, 6.16, 29.59], [0.68, 8.86, 29.58], [-0.92, 3.89, 43.48], [0.16, 1.73, 42.64], [-0.38, 5.51, 40.71], [0.7, 3.35, 39.78], [-2.0, 6.05, 37.91], [-0.92, 3.89, 37.01], [-2.55, 4.43, 35.13], [-1.46, 2.28, 34.22], [-1.0, 3.88, 32.29], [0.18, 1.73, 31.46], [2.32, 2.81, 43.48], [-1.99, 6.05, 42.64], [2.85, 4.43, 40.71], [-1.46, 7.66, 39.78], [1.23, 4.97, 37.91], [2.31, 2.82, 37.01], [0.69, 3.36, 35.12], [-3.61, 6.59, 34.22], [2.34, 2.83, 32.35], [-2.01, 6.11, 31.44], [3.39, 6.04, 43.48], [-0.92, 9.28, 42.64], [-1.46, 2.28, 40.71], [5.01, 5.51, 39.78], [2.31, 8.21, 37.91], [3.39, 6.05, 37.01], [1.77, 6.59, 35.12], [2.87, 4.43, 34.24], [3.44, 6.03, 32.35], [-0.89, 9.31, 31.44], [-4.15, 4.97, 43.48], [2.32, 8.2, 42.64], [-3.61, 6.59, 40.71], [-2.53, 4.43, 39.78], [0.16, 1.74, 37.91], [-4.16, 4.97, 37.01], [5.01, 5.52, 35.13], [0.68, 8.75, 34.23], [-4.11, 4.96, 32.36], [2.25, 8.12, 31.5], [0.16, 7.12, 43.48], [1.24, 4.97, 42.64], [0.7, 8.74, 40.71], [1.78, 6.59, 39.78], [-0.92, 9.28, 37.91], [0.15, 7.13, 37.01], [-1.46, 7.66, 35.13], [-0.4, 5.5, 34.21], [0.1, 7.15, 32.37], [1.23, 5.01, 31.59]], "relaxed_positions_A": [[3.34, 4.75, 6.92], [-0.65, 7.45, 6.92], [-0.05, 0.07, 7.64], [2.74, 2.76, 7.64], [-3.33, 6.05, 8.06], [0.63, 3.36, 8.06], [3.32, 3.32, 9.59], [-0.62, 6.02, 9.59], [-0.01, 2.69, 10.2], [-2.68, 5.38, 10.21], [-3.32, 7.45, 10.82], [0.63, 4.76, 10.82], [3.31, 4.77, 12.26], [-0.62, 7.46, 12.26], [0.0, 0.0, 12.88], [2.69, 2.69, 12.88], [-3.31, 6.01, 13.5], [0.62, 3.31, 13.5], [-2.08, 8.7, 14.96], [-0.62, 6.01, 14.96], [0.0, 2.69, 15.58], [-2.69, 5.39, 15.58], [2.08, 2.08, 16.2], [0.62, 4.77, 16.2], [3.31, 4.77, 17.65], [-0.62, 7.46, 17.65], [0.0, 0.0, 18.27], [2.69, 2.69, 18.27], [-3.31, 6.01, 18.89], [0.62, 3.31, 18.89], [-2.08, 8.7, 20.35], [-0.62, 6.01, 20.35], [0.0, 2.69, 20.97], [-2.69, 5.39, 20.97], [2.08, 2.08, 21.59], [0.62, 4.77, 21.59], [3.31, 4.77, 23.04], [-0.62, 7.46, 23.04], [0.0, 0.0, 23.66], [2.69, 2.69, 23.66], [-3.31, 6.01, 24.28], [0.62, 3.31, 24.28], [3.31, 3.31, 25.73], [-0.62, 6.01, 25.73], [-0.0, 2.69, 26.37], [-2.69, 5.39, 26.37], [2.08, 2.08, 26.98], [0.63, 4.77, 26.97], [3.37, 4.73, 28.46], [-0.64, 7.42, 28.41], [-0.05, 0.03, 29.0], [-2.6, 8.1, 29.02], [-3.54, 6.22, 29.65], [0.83, 3.48, 29.7], [-2.05, 4.75, 6.92], [-0.65, 2.06, 6.92], [-0.05, 5.45, 7.64], [-2.64, 2.76, 7.64], [2.06, 6.05, 8.06], [0.63, 8.75, 8.06], [-2.07, 3.32, 9.59], [-0.62, 0.63, 9.59], [-0.01, 8.08, 10.2], [2.7, 5.38, 10.21], [2.07, 7.45, 10.82], [0.63, 10.15, 10.82], [-2.08, 4.77, 12.26], [-0.62, 2.08, 12.26], [0.0, 5.39, 12.88], [2.69, 8.08, 12.88], [2.08, 6.01, 13.5], [0.62, 8.7, 13.5], [-2.08, 3.31, 14.96], [4.77, 6.01, 14.96], [0.0, 8.08, 15.58], [2.69, 5.39, 15.58], [2.08, 7.46, 16.2], [0.62, 10.16, 16.2], [-2.08, 4.77, 17.65], [-0.62, 2.08, 17.65], [0.0, 5.39, 18.27], [2.69, 8.08, 18.27], [2.08, 6.01, 18.89], [0.62, 8.7, 18.89], [-2.08, 3.31, 20.35], [4.77, 6.01, 20.35], [0.0, 8.08, 20.97], [2.69, 5.39, 20.97], [2.08, 7.46, 21.59], [0.62, 10.16, 21.59], [-2.08, 4.77, 23.04], [-0.62, 2.08, 23.04], [0.0, 5.39, 23.66], [2.69, 8.08, 23.66], [2.08, 6.01, 24.28], [0.62, 8.7, 24.28], [-2.07, 3.32, 25.73], [4.77, 6.01, 25.72], [0.0, 8.07, 26.35], [2.7, 5.38, 26.36], [2.06, 7.46, 26.95], [-4.77, 4.78, 26.96], [-1.99, 4.7, 28.45], [-0.73, 2.01, 28.43], [-0.01, 5.41, 28.99], [-2.67, 2.7, 29.03], [1.94, 6.13, 29.61], [0.66, 8.86, 29.6], [-0.93, 3.87, 43.57], [0.15, 1.72, 42.74], [-0.39, 5.49, 40.81], [0.68, 3.34, 39.88], [-2.01, 6.03, 38.0], [-0.94, 3.88, 37.1], [-2.55, 4.41, 35.21], [-1.47, 2.26, 34.29], [-1.04, 3.85, 32.35], [0.15, 1.73, 31.45], [2.3, 2.79, 43.57], [-2.01, 6.03, 42.74], [2.84, 4.42, 40.81], [-1.47, 7.65, 39.88], [1.22, 4.95, 38.0], [2.3, 2.8, 37.1], [0.68, 3.34, 35.21], [-3.63, 6.57, 34.3], [2.33, 2.8, 32.43], [-2.03, 6.07, 31.45], [3.38, 6.03, 43.57], [-0.93, 9.26, 42.74], [-1.47, 2.26, 40.81], [5.0, 5.49, 39.88], [2.3, 8.19, 38.0], [3.37, 6.03, 37.1], [1.75, 6.57, 35.21], [2.84, 4.41, 34.31], [3.43, 6.01, 32.41], [-0.92, 9.29, 31.46], [-4.17, 4.95, 43.57], [2.3, 8.18, 42.74], [-3.63, 6.57, 40.81], [-2.55, 4.41, 39.88], [0.14, 1.72, 38.0], [-4.17, 4.95, 37.1], [4.99, 5.49, 35.22], [0.67, 8.73, 34.29], [-4.15, 4.96, 32.42], [2.22, 8.1, 31.53], [0.15, 7.11, 43.57], [1.23, 4.95, 42.74], [0.68, 8.73, 40.81], [1.76, 6.57, 39.88], [-0.94, 9.27, 38.0], [0.14, 7.11, 37.1], [-1.48, 7.64, 35.22], [-0.41, 5.49, 34.28], [0.07, 7.11, 32.4], [1.23, 4.96, 31.62]], "largest_force_eV_per_A": 0.06}, "notes_on_the_results": {"warnings": ["Alone, the slab of NbP has rearranged, moving an atom of Nb by 2.0 Å. Its bare levels are that slab's, and the work is measured against it.", "The new slab is one more start, and not a search of the face's reconstructions, and the second joined cell is one more placing. A lower joined cell would have a higher work, and could have another line-up and dipole. The comparison with measurements had each search's own bare slabs and joined cell, so it doesn't test a work that is found this way."]}, "run_times": ["structure search with the learned potential PET-MAD and D3 (158 atoms): 294 s on 16 vCPUs (AMD EPYC).", "r²SCAN+rVV10 potentials and edges of a bulk crystal in our DFT code (12 atoms): 13 s on 16 vCPUs (AMD EPYC).", "HSE06 band edges of a bulk crystal in our DFT code (12 atoms): 9 s on 16 vCPUs (AMD EPYC).", "r²SCAN+rVV10 relaxation of a slab in our DFT code, 3 runs (50 to 158 atoms): 80 to 195 s each on 16 vCPUs (AMD EPYC).", "r²SCAN+rVV10 single point of a slab in our DFT code, 3 runs (50 to 158 atoms): 41 to 257 s each on 16 vCPUs (AMD EPYC).", "r²SCAN+rVV10 single point of a slab in our DFT code, 3 runs (108 to 158 atoms): 63 to 208 s each on 16 vCPUs (AMD EPYC).", "r²SCAN+rVV10 single point of a slab in our DFT code, 2 runs (50 atoms): 41 to 48 s each on 8 vCPUs (AMD EPYC).", "potentials and band edges of a bulk crystal in our DFT code, in r²SCAN+rVV10 (12 atoms): 6 s on 16 vCPUs (Intel Xeon).", "r²SCAN+rVV10 relaxation of a slab in our DFT code (50 atoms): 57 s on 8 vCPUs (AMD EPYC).", "search of a film's placings with the learned potential PET-MAD and D3 (158 atoms): 81 s on 16 vCPUs (Intel Xeon).", "r²SCAN+rVV10 relaxation of a slab in our DFT code (158 atoms): 521 s on 16 vCPUs (AMD EPYC).", "HSE06 band edges of FeS₂, at listed points and over the zone, in our DFT code (12 atoms): 10 s on 16 vCPUs (AMD EPYC)."]}